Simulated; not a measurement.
{"property": "binding of a point defect to a dislocation", "host": "Ta", "host_structure": "bcc", "dislocation": "⟨100⟩ edge dislocation", "burgers_vector": "⟨100⟩, 3.28 Å long", "line": "⟨011⟩", "glide_plane": "{011}", "defect": "W in place of Ta", "series": ["Substitutes for Ta, and its vacancy, at the ⟨100⟩ edge dislocation in Ta, by defect", "W in place of Ta at the dislocations of Ta, by dislocation", "Substitutional W at the ⟨100⟩ edge dislocation in bcc elements, by host"], "definition": "The defect's energy in the perfect crystal less that at its best place found at the core, each over the same cell without it, so that a positive value means attraction. The defect is defined by the atoms added and removed, and may take any shape.", "cell": "A periodic cell of 408 atoms, 9.3 Å long along the line, has two straight dislocations of opposite sign. Each lies 19 Å from the nearest other, and the cell was strained to cancel its mean normal stresses across the line, which leaves shear stresses of up to 0.1 GPa. One dislocation takes the defect.", "method": "Plane-wave PAW DFT in our DFT code, at 0 K, with no vibrations or spin–orbit coupling. Every run has a cutoff of 330 eV (the middle of its fade, and below the program's default for many elements), with our DFT code's larger frozen core for Ta, and Gaussian smearing of 0.25 eV. PBEsol relaxed the structures, at its own lattice. The values in r²SCAN and RPBE are single points on those, scaled to each one's own volume. Each supercell's energy follows our DFT code's search for lower electronic states, magnetic ones included. The reference is a perfect supercell of 252 atoms with the same length along the line. Forces are under 0.02 eV/Å, with the atoms over 11 Å across the line from the defect held, on a 1×1×2 k-mesh that is shifted by a quarter step. Half-shifted meshes of 2×2×7 and 3×3×7 in the two cells, run from the same moments with no new search, change PBEsol's binding by +0.00 eV, which is added to each method's value. They also decide between places within 0.08 eV.", "search": "At the core the learned potential PET-MAD made 47 relaxations, from unlike sites and from random leaps. DFT relaxed 4 structures: the lowest of those and some sites picked for their strain or bonding. The perfect crystal was searched likewise, with 1 in DFT.", "known_errors": "This kind of calculation narrowly missed its check against measurements. r²SCAN gave 9 of 13 bindings within a factor of 1.5 (median error 18%), while H in Al, N in Fe, O in Ta and Ag in Al were 36 to 70% too weak. Differences between like cases had 13 of 16 signs right, but a median error of 53%, where 50% was allowed. That covers only the hosts Al, Fe, Ni, Cu, Ag, Ta and W. In a test with embedded-atom potentials, this cell bound a vacancy 25% more strongly in W and 1% more strongly in Fe than a cell over twice as wide. In 5 DFT repeats, a line at least half as long again changed the binding by 0.015 eV (3%) on average. In 11 random cases, a search twice as wide and from another seed changed none by over 0.03 eV (3%). On nine bindings in Al, Cu, Mo and W, eight of them in smaller cells, r²SCAN in VASP differed by 0.012 eV (2%) on average, and by at most 0.035 eV (9%). On 27 in Al, Nb and Ta it differed by 0.029 eV (4%) on average, and most for Fe, whose moments differed too: by 0.12 eV (14%) in Ta, and by 0.23 eV in Nb, where our DFT code found no binding. In 58 tests of r²SCAN, PBEsol and RPBE on small cells, these settings gave forces within 0.5% of those at 600 eV with the default cores.", "binding_energy_eV": {"PBEsol": 0.13, "r²SCAN": 0.14, "RPBE": 0.17}, "agreement": "All find attraction. They span 0.04 eV, or 27% of their mean size.", "by_place": {"about": "PBEsol's binding at each unlike place that it relaxed, on the relaxations' mesh, plus the finer meshes' change of the best place's binding. So the other rows can be 0.1 eV off.", "columns": ["x from the core's middle (Å)", "y", "the clean site's volume (% over the crystal's)", "nearest atoms", "binding (eV)"], "rows": [[0.3, -1.2, -9.6, "11 Ta at 2.62–3.18 Å", 0.13], [-1.1, -1.0, -3.0, "11 Ta at 2.67–3.26 Å", 0.05], [-13.6, -0.2, 0.0, "14 Ta at 2.79–3.30 Å", -0.01, "between the dislocations"], [1.1, 1.6, 23.6, "8 Ta at 2.55–3.12 Å", -0.68]]}, "structures_in_PBEsol": {"about": "Of the main states. Atoms are given in Å from the guest, with z along the line, and at the core y normal to {011}. The crystal's nearest neighbours are 2.84 Å apart. A Löwdin charge depends on its basis, and suits only a comparison of the two places.", "clean_core": {"atoms_unlike_the_crystal's_by_common_neighbour_analysis_in_4.64_ang_of_line": {"other": 10}}, "at_the_core": {"ang_from_the_core's_middle": 1.2, "side": "the extra half-plane's (compressed)", "clean_site's_Voronoi_volume_percent_over_the_crystal's": -9.6, "nearest_atoms": "11 Ta at 2.62–3.18 Å", "ang_off_its_site": 0.03, "host_atoms_that_moved_over_0.3_bonds": 0, "Lowdin_charge_e": 0.06, "moment_added_to_the_cell_muB": 0.0, "atoms": ["W 0.00 0.00 0.00", "Ta -1.54 -2.12 0.00", "Ta 0.40 2.61 -0.01", "Ta 1.61 -2.11 0.00", "Ta -1.35 0.27 -2.29", "Ta -1.34 0.27 2.29", "Ta 1.42 0.34 2.28", "Ta 1.42 0.34 -2.28", "Ta -2.79 0.57 0.00", "Ta 2.90 0.51 0.00", "Ta 0.05 -2.17 2.32", "Ta 0.05 -2.17 -2.32", "Ta -2.14 2.86 -2.33"]}, "in_the_perfect_crystal": {"nearest_atoms": "14 Ta at 2.80–3.30 Å", "ang_off_its_site": 0.0, "host_atoms_that_moved_over_0.3_bonds": 0, "Lowdin_charge_e": 0.12, "moment_added_to_the_cell_muB": 0.0, "atoms": ["W 0.00 0.00 0.00", "Ta 1.61 -2.28 0.00", "Ta -1.62 2.28 0.00", "Ta -1.61 -2.28 0.00", "Ta 1.61 2.28 0.00", "Ta -1.61 0.00 -2.29", "Ta 1.61 0.00 2.29", "Ta 1.62 0.00 -2.29", "Ta -1.62 0.00 2.29", "Ta -3.30 0.00 0.00", "Ta 3.30 0.00 0.00", "Ta 0.00 -2.33 -2.33", "Ta 0.00 2.33 2.33", "Ta 0.00 -2.33 2.33", "Ta 0.00 2.33 -2.33"]}}, "run_times": ["PBEsol relaxation of the host alone in the dipole's cell, with a search for lower electronic states, in our DFT code (408 atoms): 94 s on one H100.", "a search of a defect's sites and shapes, with the learned potential PET-MAD, 2 runs (252 to 408 atoms): 56 to 149 s each on 16 vCPUs (Intel Xeon).", "PBEsol relaxation of the defect in the dipole's cell, with a search for lower electronic states, in our DFT code, 4 runs (408 atoms): 89 to 94 s each on one H100.", "PBEsol single point of the host alone in the dipole's cell, on a finer mesh, in our DFT code (408 atoms): 31 s on one H100.", "PBEsol single point of the defect in the dipole's cell, on a finer mesh, in our DFT code (408 atoms): 29 s on one H100.", "r²SCAN single point of the defect in the dipole's cell, with a search for lower electronic states, in our DFT code (408 atoms): 129 s on one H100.", "r²SCAN single point of the host alone in the dipole's cell, with a search for lower electronic states, in our DFT code (408 atoms): 131 s on one H100.", "RPBE single point of the defect in the dipole's cell, with a search for lower electronic states, in our DFT code (408 atoms): 2,135 s on 60 vCPUs (AMD EPYC).", "RPBE single point of the host alone in the dipole's cell, with a search for lower electronic states, in our DFT code (408 atoms): 87 s on one H100.", "PBEsol relaxation of the host alone in the perfect supercell, with a search for lower electronic states, in our DFT code (252 atoms): 33 s on one H100.", "PBEsol relaxation of the defect in the perfect supercell, with a search for lower electronic states, in our DFT code (252 atoms): 36 s on one H100.", "PBEsol single point of the host alone in the perfect supercell, on a finer mesh, in our DFT code (252 atoms): 27 s on one H100.", "PBEsol single point of the defect in the perfect supercell, on a finer mesh, in our DFT code (252 atoms): 24 s on one H100.", "r²SCAN single point of the defect in the perfect supercell, with a search for lower electronic states, in our DFT code (252 atoms): 53 s on one H100.", "r²SCAN single point of the host alone in the perfect supercell, with a search for lower electronic states, in our DFT code (252 atoms): 57 s on one H100.", "RPBE single point of the defect in the perfect supercell, with a search for lower electronic states, in our DFT code (252 atoms): 32 s on one H100.", "RPBE single point of the host alone in the perfect supercell, with a search for lower electronic states, in our DFT code (252 atoms): 38 s on one H100."]}